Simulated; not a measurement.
{"material": "Fm-3m Cs₂PtCl₆(100) on P3₁21 GeO₂(10-11)", "family": "junctions of semiconductors and insulators", "design": {"substrate": "GeO2 P3_121", "film": "Cs2PtCl6", "fit": 1}, "method": "One abrupt interface between two stoichiometric slabs in vacuum, at 0 K, with the film strained to the substrate. Indices are on the axes of each space group's standard setting. Each crystal was relaxed beforehand in r²SCAN+rVV10 in VASP. The learned potential PET-MAD ranked its faces and endings, and with D3 chose the arrangement, and but for magnetic metals and some other magnets set the film's thinning and inner displacements and each slab's far face, which DFT holds as they are. r²SCAN+rVV10 in our DFT code (PAW, 480 eV, dipole correction) relaxed up to 6 Å on each side of the interface, and the same atoms of each slab alone, for up to three pairs of endings. The values are those of the pair with the highest work of separation less the cost of its two cuts, which is the potential's less what the bare slabs gain in DFT. That pair's bare substrate is then looked up in a table, made once beforehand, of the slabs that this library's calculations relaxed for the same cut of that face. The lowest in the same cell and on the same k-mesh is taken, unless one on another mesh, or in a smaller cell that tiles this one, is clearly lower. Any with more paired anions is passed over. The table's slab is run as it stands, in this cell and on this k-mesh, and here it's 0.43 J/m² lower than the search's own. So the work of separation, the substrate's bare levels and the dipole are that slab's. The bare film is the search's own, and may not be its lowest. The film is then joined to that slab again, as it is wherever under 0.5 J/m² of work is left. On that build the new cell ends 0.51 J/m² below the first, so it's reported, and its positions from the learned potential are that placing's. The single points of both bare slabs are then that build's too, as are the bulk runs that line the slabs up. HSE06's edges are from an earlier build, and keep the places that they have there against the middle of r²SCAN+rVV10's gap. Band edges are those of the unstrained bulk crystals in HSE06, plus any spin–orbit shift, lined up by the atoms' potentials in each slab's middle, and followed to the interface along any field there. The spin–orbit shifts of GeO₂ and Cs₂PtCl₆ are from r²SCAN in VASP. A bare slab's levels follow its field only until a band edge reaches the Fermi level, but the dipole follows it all the way, as the joined cell's levels do.", "check_against_measurements": {"summary": "The valence offsets were compared with published measurements on 103 pairs, whatever face was measured, and the conduction offsets on 40, many of them derived from measured gaps. They were 0.91 and 0.93 eV off (root mean square). Half of the valence offsets were within 0.38 eV, but 19 missed by over 1 eV, and the worst by 3.9 eV. Sorted afterwards, those with a face that is said to be made neutral by a partly filled plane, or with a warning of a field, did no better than predicting no change, and those with a gap of over 6 eV were about 1.2 eV off. The work and the dipole are unchecked. About a fifth of the library was added after this comparison: most of its magnets, ordered alloys and semimetals, every crystal of over 24 atoms, and those with Pr, Nd or a noble gas.", "properties": {"valence offset": {"bar": "missed, with a mean error in a change of 0.92 eV, against a bar of 0.35 and 1.76 for predicting no change", "least_change_taken_as_resolved": "0.95 eV"}, "conduction offset": {"bar": "missed, with a mean error in a change of 0.70 eV, against a bar of 0.35 and 1.42 for predicting no change", "least_change_taken_as_resolved": "0.95 eV"}}}, "known_limit": "Our DFT code often warns that a k-mesh, which is shifted off Γ, lacks the crystal's symmetry. For 107 bulk crystals with that warning, the HSE06 gaps were within 0.1 eV of VASP's. Its effect on the slabs is untested.", "warnings": ["Nothing tests how far the two crystals would react in time, or whether this interface could be grown. Other faces, endings or oxygen contents can give very different values."], "caution": "Some of these results are doubtful; see the notes after them.", "substrate": {"formula": "GeO2", "space_group": "P3_121", "lattice_lengths_A": [4.927, 4.927, 5.651], "face": "(10-11)", "cells_in_the_ending": 1, "outer_planes_before_relaxing": "O, GeO at 0.9 Å, GeO₂ at 1.3 Å, GeO at 1.8 Å", "on_the_relaxed_bare_face": "each element's outermost atom lies at a depth of 0.0 Å for O and 1.1 Å for Ge", "hse06_gap_eV": 5.43, "r2scan_rvv10_gap_without_spin_orbit_coupling_eV": 4.14, "spin_orbit_coupling_included": true, "bare_ionisation_energy_eV": 9.45, "bare_electron_affinity_eV": 4.02}, "film": {"formula": "Cs2PtCl6", "space_group": "Fm-3m", "lattice_lengths_A": [10.153, 10.153, 10.153], "face": "(100)", "cells_in_the_ending": 1, "outer_planes_before_relaxing": "CsCl, PtCl₄ at 2.5 Å (the cut goes through a plane of Cs₂Cl₂, and leaves it partly filled, with CsCl)", "on_the_relaxed_bare_face": "each element's outermost atom lies at a depth of 0.0 Å for Cl, 0.2 Å for Cs and 2.3 Å for Pt", "note": "The lattice lengths are the unstrained crystal's, and the bare levels the strained film's.", "hse06_gap_eV": 3.15, "r2scan_rvv10_gap_without_spin_orbit_coupling_eV": 2.18, "spin_orbit_coupling_included": true, "bare_ionisation_energy_eV": 6.31, "bare_electron_affinity_eV": 3.15}, "fit": "2 cells of Cs₂PtCl₆(100) on 3 of GeO₂(10-11), with [010] along [1-10-1], in 104.7 Å² and 234 atoms; the film is strained by +2.9% and −1.4% in the plane and −0.6% along its normal", "values": {"valence_offset_eV": 3.14, "conduction_offset_eV": 0.86, "work_of_separation_J_per_m2": 0.13, "shortest_distance_across_A": 3.03, "interface_dipole_eV": -0.07, "alignment": "staggered (type II), with the lower conduction edge in GeO₂ and the higher valence edge in Cs₂PtCl₆"}, "standard_errors": {}, "definitions": {"valence_offset_eV": "The film's valence edge less the substrate's.", "conduction_offset_eV": "The film's conduction edge less the substrate's.", "work_of_separation_J_per_m2": "The energy to part the interface into two relaxed slabs, with the film still strained.", "shortest_distance_across_A": "The shortest distance between an atom of the substrate and one of the film.", "interface_dipole_eV": "How far joining raises the film's levels against the substrate's, from where a common vacuum level puts them."}, "search": ["the learned potential PET-MAD, with D3's dispersion, relaxed 32 placings, and has a work of separation of 0.05 J/m² for the first joined cell, against its own bare slabs", "GeO₂ ends, before relaxing and in one cell of its face, in O, GeO at 0.9 Å, GeO₂ at 1.3 Å, GeO at 1.8 Å", "Cs₂PtCl₆ ends, before relaxing and in one cell of its face, in CsCl, PtCl₄ at 2.5 Å (the cut goes through a plane of Cs₂Cl₂, and leaves it partly filled, with CsCl)"], "other_endings": [], "bonding": "shortest distance across 3.03 Å (Cl–O, the film's atom first); contacts within 1.17 times their covalent radii and 0.7 Å of both atoms' shortest: Cs–O 3.8 per nm² at 3.30–3.51 Å, Cs–Ge 1.0 per nm² at 3.98 Å", "structure": {"cell_A": [[-7.391, -7.081, 0.0], [7.391, -7.081, 0.0], [0.0, 0.0, 56.0]], "symbols": "O O Ge O Ge O Ge O O O O Ge O Ge O Ge O O O O Ge O Ge O Ge O O O O Ge O Ge O Ge O O O O Ge O Ge O Ge O O O O Ge O Ge O Ge O O O O Ge O Ge O Ge O O O O Ge O Ge O Ge O O O O Ge O Ge O Ge O O O O Ge O Ge O Ge O O O O Ge O Ge O Ge O O O O Ge O Ge O Ge O O O O Ge O Ge O Ge O O O O Ge O Ge O Ge O O O O Ge O Ge O Ge O O O O Ge O Ge O Ge O O O O Ge O Ge O Ge O O O O Ge O Ge O Ge O O Cs Cl Pt Cl Cl Cl Cl Cl Cs Cs Cl Pt Cl Cl Cl Cl Cl Cs Cs Cl Pt Cl Cl Cl Cl Cl Cs Cs Cl Pt Cl Cl Cl Cl Cl Cs Cs Cl Pt Cl Cl Cl Cl Cl Cs Cs Cl Pt Cl Cl Cl Cl Cl Cs Cs Cl Pt Cl Cl Cl Cl Cl Cs Cs Cl Pt Cl Cl Cl Cl Cl Cs", "substrate_atoms": 162, "positions_from_the_learned_potential_A": [[-0.94, -5.15, 7.13], [-2.91, -3.05, 7.84], [1.49, -7.1, 9.23], [-0.14, -1.3, 8.43], [-1.86, -4.42, 8.28], [4.75, -7.35, 8.98], [3.93, -8.9, 8.88], [1.93, -5.46, 9.29], [-1.06, -3.73, 9.77], [3.9, -9.37, 10.59], [6.73, -7.45, 11.19], [-1.31, -4.34, 11.36], [-0.46, -5.86, 11.66], [0.34, -1.8, 11.82], [-2.89, -4.62, 12.05], [1.15, -6.08, 12.25], [-0.74, -3.03, 12.39], [3.76, -8.38, 13.18], [1.3, -6.62, 13.89], [-0.74, -4.89, 14.68], [3.56, -8.86, 14.85], [-3.02, -3.31, 15.14], [0.26, -6.21, 15.24], [-0.56, -2.03, 15.33], [-1.36, -3.56, 15.62], [4.19, -7.54, 15.8], [1.3, -5.81, 16.59], [-1.17, -4.05, 17.3], [4.19, -9.4, 18.08], [1.1, -6.29, 18.26], [-0.56, -0.74, 18.55], [-2.2, -3.64, 18.64], [-0.56, -6.54, 18.74], [3.56, -8.07, 19.03], [1.73, -4.97, 19.2], [-1.17, -3.23, 19.99], [3.76, -8.56, 20.7], [1.78, -6.83, 21.69], [-1.35, -3.78, 21.65], [-0.51, -5.31, 21.82], [0.31, -1.12, 22.08], [-3.03, -3.98, 22.08], [1.09, -5.47, 22.51], [-0.7, -2.45, 22.58], [3.86, -7.9, 23.43], [1.06, -5.77, 24.26], [-1.36, -4.39, 24.23], [3.55, -8.31, 25.11], [4.35, -9.75, 25.71], [-0.34, -5.44, 25.26], [-0.62, -1.53, 25.35], [-1.38, -3.1, 25.47], [-0.93, -6.89, 26.01], [-0.46, -4.19, 26.54], [3.99, -5.15, 7.13], [2.02, -3.05, 7.84], [6.42, -7.1, 9.23], [-2.61, -8.38, 8.43], [3.07, -4.42, 8.28], [-5.11, -7.35, 8.98], [1.46, -1.82, 8.88], [-0.54, -12.54, 9.29], [3.87, -3.73, 9.77], [1.43, -2.28, 10.59], [-3.12, -7.45, 11.19], [3.62, -4.34, 11.36], [4.47, -5.86, 11.66], [-2.12, -8.88, 11.82], [2.04, -4.62, 12.05], [6.08, -6.08, 12.25], [-3.2, -10.11, 12.39], [1.3, -1.3, 13.18], [6.22, -6.62, 13.89], [4.19, -4.89, 14.68], [1.1, -1.78, 14.85], [1.9, -3.31, 15.14], [5.19, -6.21, 15.24], [-3.02, -9.11, 15.33], [3.56, -3.56, 15.62], [-5.66, -7.54, 15.8], [-1.17, -12.89, 16.59], [3.76, -4.05, 17.3], [1.73, -2.31, 18.08], [6.03, -6.29, 18.26], [-3.02, -7.82, 18.55], [2.73, -3.64, 18.64], [4.37, -6.54, 18.74], [-6.29, -8.07, 19.03], [-0.74, -12.05, 19.2], [-3.63, -10.32, 19.99], [1.3, -1.47, 20.7], [6.71, -6.83, 21.69], [3.58, -3.78, 21.65], [4.42, -5.31, 21.82], [-2.15, -8.2, 22.08], [1.9, -3.98, 22.08], [-1.38, -12.55, 22.51], [-3.16, -9.53, 22.58], [-5.99, -7.9, 23.43], [5.99, -5.77, 24.26], [3.56, -4.39, 24.23], [1.08, -1.23, 25.11], [1.88, -2.67, 25.71], [4.59, -5.44, 25.26], [-3.08, -8.61, 25.35], [-3.84, -10.18, 25.47], [4.0, -6.89, 26.01], [-2.92, -11.27, 26.54], [1.52, -12.23, 7.13], [-0.45, -10.13, 7.84], [-3.44, -7.1, 9.23], [2.32, -8.38, 8.43], [0.6, -11.5, 8.28], [-0.18, -7.35, 8.98], [-1.0, -8.9, 8.88], [-3.0, -5.46, 9.29], [1.4, -10.81, 9.77], [-1.03, -9.37, 10.59], [1.8, -7.45, 11.19], [1.16, -11.42, 11.36], [-5.39, -5.86, 11.66], [2.81, -8.88, 11.82], [-0.42, -11.7, 12.05], [-3.77, -6.08, 12.25], [1.73, -10.11, 12.39], [-1.17, -8.38, 13.18], [-3.63, -6.62, 13.89], [1.73, -11.97, 14.68], [-1.36, -8.86, 14.85], [-0.56, -10.39, 15.14], [-4.66, -6.21, 15.24], [1.91, -9.11, 15.33], [1.1, -10.64, 15.62], [-0.74, -7.54, 15.8], [-3.63, -5.81, 16.59], [1.3, -11.13, 17.3], [-0.74, -9.4, 18.08], [-3.83, -6.29, 18.26], [1.91, -7.82, 18.55], [0.26, -10.72, 18.64], [-5.49, -6.54, 18.74], [-1.36, -8.07, 19.03], [-3.2, -4.97, 19.2], [1.3, -10.32, 19.99], [-1.17, -8.56, 20.7], [-3.15, -6.83, 21.69], [1.11, -10.86, 21.65], [-5.43, -5.31, 21.82], [2.78, -8.2, 22.08], [-0.57, -11.06, 22.08], [-3.84, -5.47, 22.51], [1.77, -9.53, 22.58], [-1.06, -7.9, 23.43], [-3.86, -5.77, 24.26], [1.1, -11.47, 24.23], [-1.38, -8.31, 25.11], [-0.58, -9.75, 25.71], [-5.27, -5.44, 25.26], [1.85, -8.61, 25.35], [1.09, -10.18, 25.47], [-5.86, -6.89, 26.01], [2.01, -11.27, 26.54], [-3.35, -9.72, 48.69], [0.35, -9.73, 48.87], [0.34, -9.73, 46.52], [2.0, -8.07, 46.51], [-1.31, -11.38, 46.51], [-1.31, -8.07, 46.51], [2.0, -11.38, 46.51], [0.34, -9.73, 44.18], [0.35, -6.18, 43.94], [-3.35, -9.73, 43.94], [-3.35, -6.19, 43.73], [-3.35, -6.19, 41.39], [-1.68, -11.63, 41.39], [2.38, -7.83, 41.39], [2.38, -11.63, 41.39], [-1.68, -7.83, 41.39], [-3.35, -6.19, 39.05], [-3.35, -9.73, 38.85], [0.35, -6.19, 38.88], [0.35, -9.73, 38.68], [0.35, -9.73, 36.34], [2.01, -8.09, 36.34], [-1.32, -11.37, 36.34], [-1.32, -8.09, 36.34], [2.02, -11.37, 36.34], [0.35, -9.73, 34.0], [0.35, -6.19, 33.79], [-3.35, -9.73, 33.81], [-3.35, -6.19, 33.57], [-3.35, -6.19, 31.23], [-1.69, -11.61, 31.25], [2.39, -7.84, 31.25], [2.39, -11.61, 31.25], [-1.69, -7.84, 31.25], [4.04, -6.19, 28.89], [0.35, -6.19, 29.07], [4.04, -9.72, 48.69], [0.35, -2.65, 48.87], [0.34, -2.64, 46.52], [-5.39, -8.07, 46.51], [-1.31, -4.3, 46.51], [6.08, -8.07, 46.51], [2.0, -4.3, 46.51], [0.34, -2.64, 44.18], [0.35, -13.27, 43.94], [4.04, -9.73, 43.94], [4.05, -6.19, 43.73], [4.05, -6.19, 41.39], [-1.68, -4.55, 41.39], [-5.01, -7.83, 41.39], [2.38, -4.55, 41.39], [5.71, -7.83, 41.39], [4.05, -6.19, 39.05], [4.04, -9.73, 38.85], [0.35, -13.27, 38.88], [0.35, -2.65, 38.68], [0.35, -2.65, 36.34], [-5.38, -8.09, 36.34], [-1.32, -4.29, 36.34], [6.07, -8.09, 36.34], [2.02, -4.29, 36.34], [0.35, -2.65, 34.0], [0.35, -13.27, 33.79], [4.04, -9.73, 33.81], [4.04, -6.19, 33.57], [4.04, -6.19, 31.23], [-1.69, -4.53, 31.25], [-5.0, -7.84, 31.25], [2.39, -4.53, 31.25], [5.7, -7.84, 31.25], [-3.35, -6.19, 28.89], [0.35, -13.27, 29.07]], "relaxed_positions_A": [[-0.94, -5.15, 7.13], [-2.91, -3.05, 7.84], [1.49, -7.1, 9.23], [-0.14, -1.3, 8.43], [-1.86, -4.42, 8.28], [4.75, -7.35, 8.98], [3.93, -8.9, 8.88], [1.93, -5.46, 9.29], [-1.06, -3.73, 9.77], [3.9, -9.37, 10.59], [6.73, -7.45, 11.19], [-1.31, -4.34, 11.36], [-0.46, -5.86, 11.66], [0.34, -1.8, 11.82], [-2.89, -4.62, 12.05], [1.15, -6.08, 12.25], [-0.74, -3.03, 12.39], [3.76, -8.38, 13.18], [1.3, -6.62, 13.89], [-0.74, -4.89, 14.68], [3.56, -8.86, 14.85], [-3.02, -3.31, 15.14], [0.26, -6.21, 15.24], [-0.56, -2.03, 15.33], [-1.36, -3.56, 15.62], [4.19, -7.54, 15.8], [1.3, -5.81, 16.59], [-1.17, -4.05, 17.3], [4.19, -9.4, 18.08], [1.1, -6.29, 18.26], [-0.56, -0.74, 18.55], [-2.2, -3.64, 18.64], [-0.56, -6.54, 18.74], [3.56, -8.07, 19.03], [1.73, -4.97, 19.2], [-1.17, -3.23, 19.99], [3.76, -8.56, 20.7], [1.78, -6.83, 21.68], [-1.36, -3.78, 21.65], [-0.52, -5.31, 21.82], [0.31, -1.12, 22.08], [-3.04, -3.98, 22.09], [1.09, -5.47, 22.49], [-0.7, -2.46, 22.58], [3.86, -7.92, 23.43], [1.06, -5.77, 24.24], [-1.39, -4.38, 24.24], [3.54, -8.31, 25.11], [4.32, -9.75, 25.72], [-0.35, -5.44, 25.23], [-0.63, -1.55, 25.38], [-1.4, -3.11, 25.5], [-0.89, -6.9, 26.01], [-0.44, -4.22, 26.53], [3.99, -5.15, 7.13], [2.02, -3.05, 7.84], [6.42, -7.1, 9.23], [-2.61, -8.38, 8.43], [3.07, -4.42, 8.28], [-5.11, -7.35, 8.98], [1.46, -1.82, 8.88], [-0.54, -12.54, 9.29], [3.87, -3.73, 9.77], [1.43, -2.28, 10.59], [-3.12, -7.45, 11.19], [3.62, -4.34, 11.36], [4.47, -5.86, 11.66], [-2.12, -8.88, 11.82], [2.04, -4.62, 12.05], [6.08, -6.08, 12.25], [-3.2, -10.11, 12.39], [1.3, -1.3, 13.18], [6.22, -6.62, 13.89], [4.19, -4.89, 14.68], [1.1, -1.78, 14.85], [1.9, -3.31, 15.14], [5.19, -6.21, 15.24], [-3.02, -9.11, 15.33], [3.56, -3.56, 15.62], [-5.66, -7.54, 15.8], [-1.17, -12.89, 16.59], [3.76, -4.05, 17.3], [1.73, -2.31, 18.08], [6.03, -6.29, 18.26], [-3.02, -7.82, 18.55], [2.73, -3.64, 18.64], [4.37, -6.54, 18.74], [-6.29, -8.07, 19.03], [-0.74, -12.05, 19.2], [-3.63, -10.32, 19.99], [1.3, -1.47, 20.7], [6.7, -6.84, 21.68], [3.58, -3.78, 21.65], [4.41, -5.31, 21.82], [-2.15, -8.2, 22.08], [1.89, -3.98, 22.07], [-1.38, -12.56, 22.5], [-3.16, -9.53, 22.58], [-6.01, -7.9, 23.44], [5.99, -5.77, 24.25], [3.54, -4.37, 24.23], [1.07, -1.24, 25.11], [1.88, -2.66, 25.72], [4.58, -5.42, 25.24], [-3.1, -8.59, 25.33], [-3.84, -10.16, 25.47], [3.98, -6.88, 25.98], [-2.88, -11.25, 26.51], [1.52, -12.23, 7.13], [-0.45, -10.13, 7.84], [-3.44, -7.1, 9.23], [2.32, -8.38, 8.43], [0.6, -11.5, 8.28], [-0.18, -7.35, 8.98], [-1.0, -8.9, 8.88], [-3.0, -5.46, 9.29], [1.4, -10.81, 9.77], [-1.03, -9.37, 10.59], [1.8, -7.45, 11.19], [1.16, -11.42, 11.36], [-5.39, -5.86, 11.66], [2.81, -8.88, 11.82], [-0.42, -11.7, 12.05], [-3.77, -6.08, 12.25], [1.73, -10.11, 12.39], [-1.17, -8.38, 13.18], [-3.63, -6.62, 13.89], [1.73, -11.97, 14.68], [-1.36, -8.86, 14.85], [-0.56, -10.39, 15.14], [-4.66, -6.21, 15.24], [1.91, -9.11, 15.33], [1.1, -10.64, 15.62], [-0.74, -7.54, 15.8], [-3.63, -5.81, 16.59], [1.3, -11.13, 17.3], [-0.74, -9.4, 18.08], [-3.83, -6.29, 18.26], [1.91, -7.82, 18.55], [0.26, -10.72, 18.64], [-5.49, -6.54, 18.74], [-1.36, -8.07, 19.03], [-3.2, -4.97, 19.2], [1.3, -10.32, 19.99], [-1.17, -8.56, 20.7], [-3.15, -6.83, 21.7], [1.11, -10.86, 21.65], [-5.44, -5.31, 21.82], [2.77, -8.2, 22.08], [-0.57, -11.07, 22.08], [-3.85, -5.47, 22.52], [1.75, -9.52, 22.58], [-1.07, -7.88, 23.44], [-3.88, -5.78, 24.28], [1.12, -11.46, 24.23], [-1.39, -8.31, 25.11], [-0.59, -9.74, 25.7], [-5.27, -5.44, 25.28], [1.84, -8.61, 25.36], [1.07, -10.17, 25.47], [-5.92, -6.88, 26.01], [1.94, -11.29, 26.57], [-3.35, -9.72, 48.61], [0.35, -9.73, 48.79], [0.35, -9.73, 46.44], [2.0, -8.07, 46.43], [-1.31, -11.38, 46.43], [-1.31, -8.07, 46.43], [2.0, -11.38, 46.43], [0.35, -9.73, 44.1], [0.35, -6.18, 43.87], [-3.35, -9.73, 43.86], [-3.34, -6.19, 43.65], [-3.34, -6.19, 41.31], [-1.68, -11.63, 41.31], [2.38, -7.83, 41.31], [2.38, -11.63, 41.31], [-1.68, -7.83, 41.32], [-3.34, -6.19, 38.97], [-3.34, -9.73, 38.77], [0.35, -6.19, 38.81], [0.35, -9.73, 38.6], [0.35, -9.73, 36.27], [2.02, -8.09, 36.26], [-1.32, -11.37, 36.26], [-1.32, -8.09, 36.26], [2.02, -11.37, 36.27], [0.35, -9.73, 33.93], [0.34, -6.19, 33.73], [-3.35, -9.72, 33.76], [-3.35, -6.19, 33.49], [-3.35, -6.19, 31.15], [-1.7, -11.62, 31.25], [2.39, -7.86, 31.29], [2.4, -11.6, 31.18], [-1.7, -7.85, 31.17], [4.03, -6.26, 28.94], [0.37, -6.17, 29.07], [4.04, -9.72, 48.61], [0.35, -2.65, 48.79], [0.35, -2.64, 46.44], [-5.39, -8.07, 46.43], [-1.31, -4.3, 46.43], [6.08, -8.07, 46.43], [2.0, -4.3, 46.43], [0.35, -2.64, 44.1], [0.35, -13.27, 43.87], [4.04, -9.73, 43.86], [4.05, -6.19, 43.65], [4.05, -6.19, 41.31], [-1.68, -4.55, 41.31], [-5.01, -7.83, 41.31], [2.38, -4.55, 41.31], [5.72, -7.83, 41.32], [4.05, -6.19, 38.97], [4.05, -9.73, 38.77], [0.35, -13.27, 38.81], [0.35, -2.65, 38.6], [0.35, -2.65, 36.27], [-5.38, -8.09, 36.26], [-1.32, -4.29, 36.26], [6.08, -8.09, 36.26], [2.02, -4.29, 36.27], [0.35, -2.65, 33.93], [0.36, -13.27, 33.72], [4.05, -9.74, 33.77], [4.05, -6.19, 33.6], [4.05, -6.21, 31.27], [-1.7, -4.53, 31.19], [-5.0, -7.84, 31.16], [2.4, -4.55, 31.27], [5.71, -7.85, 31.27], [-3.33, -6.19, 28.8], [0.34, -13.2, 29.03]], "largest_force_eV_per_A": 0.016}, "notes_on_the_results": {"warnings": ["Alone, the slab of GeO₂ has states deep in its gap, as a face that isn't fully reconstructed does. Its bare levels, the dipole and the work may therefore be far from a real surface's, and so may the line-up where the crystals hardly bond.", "Cs₂PtCl₆'s bare levels, and so the dipole, are those of its partly filled plane, and may be far from a real surface's. So may the line-up, where the crystals hardly bond.", "The joined cell has rearranged, moving an atom of O in GeO₂ by 2.1 Å, and another search could end elsewhere.", "Alone, the slab of GeO₂ has rearranged, moving an atom of O by 2.0 Å, much as in the joined cell. Its bare levels are that slab's, and the work is measured against it.", "The comparison with measurements had each search's own bare slabs and joined cell, so it doesn't test a work that is found this way."]}, "run_times": ["structure search with the learned potential PET-MAD and D3 (234 atoms): 823 s on 16 vCPUs (AMD EPYC).", "r²SCAN+rVV10 potentials and edges of a bulk crystal in our DFT code, 2 runs (9 atoms): 4 to 8 s each on 16 vCPUs (AMD EPYC).", "HSE06 band edges of a bulk crystal in our DFT code, 2 runs (9 atoms): 9 to 10 s each on 16 vCPUs (AMD EPYC).", "r²SCAN+rVV10 relaxation of a slab in our DFT code, 3 runs (72 to 234 atoms): 81 to 1,258 s each on 16 vCPUs (Intel Xeon).", "r²SCAN+rVV10 single point of a slab in our DFT code, 3 runs (72 to 234 atoms): 36 to 321 s each on 16 vCPUs (Intel Xeon).", "r²SCAN+rVV10 single point of the table's slab in our DFT code (162 atoms): 46 s on 16 vCPUs (Intel Xeon).", "r²SCAN+rVV10 single point of a slab in our DFT code, 3 runs (162 to 234 atoms): 47 to 173 s each on 16 vCPUs (AMD EPYC, Intel Xeon).", "r²SCAN+rVV10 single point of a slab in our DFT code (72 atoms): 122 s on 8 vCPUs (Intel Xeon).", "potentials and band edges of a bulk crystal in our DFT code, in r²SCAN+rVV10, 2 runs (9 atoms): 4 to 7 s each on 16 vCPUs (AMD EPYC).", "search of a film's placings with the learned potential PET-MAD and D3 (234 atoms): 64 s on 16 vCPUs (Intel Xeon).", "r²SCAN+rVV10 relaxation of a slab in our DFT code (234 atoms): 579 s on 32 vCPUs (Intel Xeon).", "HSE06 band edges of GeO₂, at listed points and over the zone, in our DFT code (9 atoms): 12 s on 16 vCPUs (Intel Xeon).", "HSE06 band edges of Cs₂PtCl₆, at listed points and over the zone, in our DFT code (9 atoms): 18 s on 16 vCPUs (AMD EPYC)."]}